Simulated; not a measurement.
{"material": "Cmcm ZrSi₂(001) on Pnma BiCuS₂(100)", "family": "metals on semiconductors and insulators", "design": {"substrate": "BiCuS2", "film": "ZrSi2", "fit": 1}, "method": "One abrupt interface between two stoichiometric slabs in vacuum, at 0 K, with the film strained to the substrate. Indices are on the axes of each space group's standard setting. Each crystal was relaxed beforehand in r²SCAN+rVV10 in VASP. The learned potential PET-MAD ranked its faces and endings, and with D3 chose the arrangement, and but for magnetic metals and some other magnets set the film's thinning and inner displacements and each slab's far face, which DFT holds as they are. r²SCAN+rVV10 in our DFT code (PAW, 480 eV, dipole correction) relaxed up to 6 Å on each side of the interface, and the same atoms of each slab alone, for up to three pairs of endings. The values are those of the pair with the highest work of separation less the cost of its two cuts, which is the potential's less what the bare slabs gain in DFT. Band edges are those of the unstrained bulk crystals in HSE06, plus any spin–orbit shift, lined up by the atoms' potentials in each slab's middle, and followed to the interface along any field there. The spin–orbit shifts of BiCuS₂ are HSE06's own, on that build. They're how far the whole zone's edges move, against the mean potential, when the coupling is turned on.", "check_against_measurements": {"summary": "The barriers were compared with published measurements on 249 pairs, whatever face was measured and with a pair's two barriers related by its measured gap, and were 0.45 eV off for electrons and 0.53 for holes (root mean square), with the largest misses on wide gaps. Their differences between two substrates under one metal beat predicting none, though for electrons only narrowly without the gaps of over 5 eV, but those between two metals on one substrate didn't: they were 0.44 eV off against 0.38, though 70% of those measured at 0.2 eV or more had the right sign. The works were compared with those of 62 pairs, mostly from liquid drops on ceramics or glass and then raised by 28% (the median by which the solid metals' calculated surface energies exceed their liquids' measured surface tensions), and were 0.76 J/m² too high on average, most of all on nitrides, SiC and diamond, and their differences were worse than predicting none (1.04 against 0.54 J/m²). The dipole is unchecked. Where two metals' barriers were calculated to differ by 0.65 eV or more, the measured difference was typically a third of that, so a ranking of metals is the calculation's, and may not hold in real contacts. The 25 electron barriers that were calculated at 0.6 eV or less, with 1.5 eV or more for holes, were 0.5 eV too low on average. About a fifth of the library was added after this comparison: most of its magnets, ordered alloys and semimetals, every crystal of over 24 atoms, and those with Pr, Nd or a noble gas. Eleven electron barriers with those metals, seven of them Cr's, were then 0.77 eV off, or 0.43 without Cr on BN, which was 2.2 eV too low. Three more were stopped unfinished.", "properties": {"electron barrier": {"bar": "missed, with an error in a change of substrate of 0.63 eV, against a bar of 0.40 and 1.31 for predicting no change", "least_change_taken_as_resolved": "0.65 eV"}, "hole barrier": {"bar": "missed, with an error in a change of substrate of 0.80 eV, against a bar of 0.40 and 1.71 for predicting no change", "least_change_taken_as_resolved": "0.8 eV"}}, "failed": {"a barrier's change between two metals on one substrate": "an error of 0.44 eV, against a bar of 0.40 and 0.38 for predicting no change", "work of separation": "an error in a change of 1.04 J/m², against a bar of 0.45 and 0.54 for predicting no change"}}, "known_limit": "Against measurements of liquid metals on crystals with a gap, this method's works of separation did worse than predicting no change. They are those of ideal, clean faces, and can be many times the measured ones, above all on diamond, SiC and nitrides.", "warnings": ["Nothing tests how far the two crystals would react in time, or whether this interface could be grown. Other faces, endings or oxygen contents can give very different values."], "caution": "Some of these results are doubtful; see the notes after them.", "substrate": {"formula": "BiCuS2", "space_group": "Pnma", "lattice_lengths_A": [6.179, 3.892, 14.384], "face": "(100)", "cells_in_the_ending": 1, "outer_planes_before_relaxing": "S₂, Bi₂Cu₂ at 0.8 Å, S₂ at 1.5 Å", "on_the_relaxed_bare_face": "each element's outermost atom lies at a depth of 0.0 Å for S, 0.3 Å for Bi and 1.2 Å for Cu", "hse06_gap_eV": 1.08, "r2scan_rvv10_gap_without_spin_orbit_coupling_eV": 0.73, "spin_orbit_coupling_included": true, "bare_ionisation_energy_eV": 4.84, "bare_electron_affinity_eV": 3.76}, "film": {"formula": "ZrSi2", "space_group": "Cmcm", "lattice_lengths_A": [3.682, 14.811, 3.664], "face": "(001)", "cells_in_the_ending": 1, "outer_planes_before_relaxing": "ZrSi₂, ZrSi₂ at 1.8 Å", "on_the_relaxed_bare_face": "each element's outermost atom lies at a depth of 0.0 Å for Si and 0.2 Å for Zr", "note": "The lattice lengths are the unstrained crystal's, and the bare levels the strained film's.", "bare_work_function_eV": 4.45}, "fit": "4 cells of ZrSi₂(001) on 2 of BiCuS₂(100), with [110] along [010], in 112.0 Å² and 212 atoms; the film is strained by +2.5% and +0.2% in the plane and −0.6% along its normal", "values": {"electron_barrier_eV": 0.4, "hole_barrier_eV": 0.69, "work_of_separation_J_per_m2": 1.29, "shortest_distance_across_A": 2.25, "interface_dipole_eV": 0.3}, "standard_errors": {}, "definitions": {"electron_barrier_eV": "The substrate's conduction edge less the Fermi level.", "hole_barrier_eV": "The Fermi level less the substrate's valence edge.", "work_of_separation_J_per_m2": "The energy to part the interface into two relaxed slabs, with the film still strained.", "shortest_distance_across_A": "The shortest distance between an atom of the substrate and one of the film.", "interface_dipole_eV": "How far joining raises the film's levels against the substrate's, from where a common vacuum level puts them."}, "search": ["the learned potential PET-MAD, with D3's dispersion, relaxed 32 placings, and has a work of separation of 1.52 J/m² for this one", "BiCuS₂ ends, before relaxing and in one cell of its face, in S₂, Bi₂Cu₂ at 0.8 Å, S₂ at 1.5 Å", "ZrSi₂ ends, before relaxing and in one cell of its face, in ZrSi₂, ZrSi₂ at 1.8 Å"], "other_endings": [], "bonding": "shortest distance across 2.25 Å (Si–S, the film's atom first); contacts within 1.17 times their covalent radii and 0.7 Å of both atoms' shortest: Si–S 1.8 per nm² at 2.25–2.27 Å, Si–Cu 3.6 per nm² at 2.32–2.44 Å, Zr–S 2.7 per nm² at 2.49–2.59 Å, Si–Bi 3.6 per nm² at 2.79–2.95 Å, Zr–Cu 0.9 per nm² at 2.84 Å, Zr–Bi 0.9 per nm² at 3.30 Å", "structure": {"cell_A": [[-7.784, 0.0, 0.0], [-3.892, -14.384, 0.0], [0.0, 0.0, 50.4]], "symbols": "S S Bi Cu Cu Bi S S S S Bi Cu Cu Bi S S S S Bi Cu Cu Bi S S S S Bi Cu Cu Bi S S S S Bi Cu Cu Bi S S S S Bi Cu Cu Bi S S S S Bi Cu Cu Bi S S S S Bi Cu Cu Bi S S S S Bi Cu Cu Bi S S S S Bi Cu Cu Bi S S S S Bi Cu Cu Bi S S S S Bi Cu Cu Bi S S S S Bi Cu Cu Bi S S S S Bi Cu Cu Bi S S S S Bi Cu Cu Bi S S S S Bi Cu Cu Bi S S Zr Si Si Zr Si Si Zr Si Si Zr Si Si Zr Si Si Zr Si Si Zr Si Si Zr Si Si Zr Si Si Zr Si Si Zr Si Si Zr Si Si Zr Si Si Zr Si Si Zr Si Si Zr Si Si Zr Si Si Zr Si Si Zr Si Si Zr Si Si Zr Si Si Zr Si Si Zr Si Si Zr Si Si Zr Si Si Zr Si Si Zr Si Si Zr Si Si", "substrate_atoms": 128, "positions_from_the_learned_potential_A": [[-4.86, -2.7, 7.02], [-6.81, -6.04, 7.75], [-6.81, -1.06, 7.72], [-6.8, -11.66, 8.63], [-4.9, -4.56, 8.21], [-4.95, -7.99, 7.42], [-4.86, -12.82, 8.6], [-6.84, -9.46, 8.71], [-4.86, -4.62, 10.44], [-6.8, -1.45, 10.27], [-6.81, -6.36, 10.89], [-6.81, -9.67, 10.99], [-4.86, -2.43, 11.07], [-4.86, -13.51, 11.08], [-4.86, -8.66, 11.74], [-6.81, -11.81, 11.82], [-4.86, -2.59, 13.34], [-6.81, -5.77, 13.44], [-6.81, -0.89, 14.02], [-6.81, -11.91, 14.11], [-4.86, -4.72, 14.15], [-4.86, -8.08, 14.24], [-4.86, -12.96, 14.82], [-6.81, -9.78, 14.92], [-4.86, -4.6, 16.43], [-6.81, -1.42, 16.53], [-6.81, -6.3, 17.11], [-6.81, -9.66, 17.2], [-4.86, -2.47, 17.24], [-4.86, -13.49, 17.33], [-4.86, -8.61, 17.91], [-6.81, -11.8, 18.01], [-4.86, -2.59, 19.52], [-6.81, -5.77, 19.62], [-6.81, -0.89, 20.2], [-6.81, -11.91, 20.29], [-4.86, -4.72, 20.33], [-4.86, -8.08, 20.42], [-4.86, -12.96, 21.0], [-6.81, -9.78, 21.1], [-4.86, -4.6, 22.61], [-6.81, -1.42, 22.71], [-6.81, -6.3, 23.28], [-6.81, -9.66, 23.38], [-4.86, -2.47, 23.42], [-4.86, -13.49, 23.51], [-4.86, -8.61, 24.09], [-6.81, -11.8, 24.19], [-4.89, -2.69, 25.73], [-6.83, -5.81, 25.85], [-6.96, -1.08, 26.57], [-6.9, -12.16, 26.42], [-4.88, -4.82, 26.59], [-4.85, -8.17, 26.62], [-4.87, -13.22, 26.85], [-6.82, -9.94, 27.05], [-4.99, -4.77, 28.96], [-6.9, -1.62, 29.22], [-7.03, -6.48, 29.66], [-6.79, -9.81, 29.29], [-5.13, -2.89, 30.23], [-4.99, -13.78, 29.55], [-4.86, -8.76, 29.88], [-6.89, -12.0, 29.98], [-0.97, -2.7, 7.02], [-2.92, -6.04, 7.75], [-2.92, -1.06, 7.72], [-10.69, -11.66, 8.63], [-8.79, -4.56, 8.21], [-8.85, -7.99, 7.42], [-8.75, -12.82, 8.6], [-2.95, -9.46, 8.71], [-8.75, -4.62, 10.44], [-2.91, -1.45, 10.27], [-2.92, -6.36, 10.89], [-2.92, -9.67, 10.99], [-0.97, -2.43, 11.07], [-8.75, -13.51, 11.08], [-8.76, -8.66, 11.74], [-10.7, -11.81, 11.82], [-0.97, -2.59, 13.34], [-2.92, -5.77, 13.44], [-2.92, -0.89, 14.02], [-10.7, -11.91, 14.11], [-8.76, -4.72, 14.15], [-8.76, -8.08, 14.24], [-8.76, -12.96, 14.82], [-2.92, -9.78, 14.92], [-8.76, -4.6, 16.43], [-2.92, -1.42, 16.53], [-2.92, -6.3, 17.11], [-2.92, -9.66, 17.2], [-0.97, -2.47, 17.24], [-8.76, -13.49, 17.33], [-8.76, -8.61, 17.91], [-10.7, -11.8, 18.01], [-0.97, -2.59, 19.52], [-2.92, -5.77, 19.62], [-2.92, -0.89, 20.2], [-10.7, -11.91, 20.29], [-8.76, -4.72, 20.33], [-8.76, -8.08, 20.42], [-8.76, -12.96, 21.0], [-2.92, -9.78, 21.1], [-8.76, -4.6, 22.61], [-2.92, -1.42, 22.71], [-2.92, -6.3, 23.28], [-2.92, -9.66, 23.38], [-0.97, -2.47, 23.42], [-8.76, -13.49, 23.51], [-8.76, -8.61, 24.09], [-10.7, -11.8, 24.19], [-1.11, -2.69, 25.71], [-2.92, -5.84, 25.86], [-3.07, -1.15, 26.78], [-10.69, -12.05, 26.45], [-8.77, -4.79, 26.67], [-8.71, -8.13, 26.63], [-8.8, -13.3, 26.96], [-2.85, -9.89, 27.15], [-8.81, -4.67, 28.96], [-3.25, -1.54, 29.65], [-2.95, -6.42, 29.58], [-2.74, -9.66, 29.4], [-7.9, -2.28, 31.28], [-8.98, -13.78, 29.8], [-8.61, -9.04, 30.47], [-10.91, -11.81, 30.07], [-3.32, -1.56, 43.12], [-0.84, -0.27, 43.38], [-8.75, -13.63, 43.05], [-10.98, -13.09, 41.48], [-5.92, -14.35, 41.38], [-5.45, -1.03, 41.43], [-3.35, -1.55, 39.56], [-0.52, -0.32, 39.59], [-8.86, -13.61, 39.54], [-10.95, -13.1, 37.76], [-5.96, -14.34, 37.76], [-5.45, -1.04, 37.76], [-3.33, -1.57, 35.97], [-0.56, -0.32, 35.95], [-8.83, -13.61, 35.98], [-10.98, -13.11, 34.17], [-5.99, -14.36, 34.14], [-5.41, -1.11, 34.11], [-3.25, -1.59, 32.25], [-0.69, -0.17, 32.28], [-8.77, -13.71, 32.59], [-4.3, -5.16, 43.12], [-1.81, -3.87, 43.38], [-5.83, -2.85, 43.05], [-8.06, -2.31, 41.48], [-3.0, -3.56, 41.38], [-6.42, -4.63, 41.43], [-4.32, -5.14, 39.56], [-1.49, -3.91, 39.59], [-5.94, -2.82, 39.54], [-8.04, -2.31, 37.76], [-3.04, -3.55, 37.76], [-6.42, -4.63, 37.76], [-4.31, -5.13, 35.95], [-1.51, -3.91, 35.94], [-5.92, -2.83, 35.98], [-8.05, -2.31, 34.1], [-2.98, -3.56, 34.09], [-6.36, -4.62, 34.05], [-4.2, -5.13, 32.28], [-1.68, -3.93, 32.12], [-5.86, -2.84, 32.42], [-5.27, -8.75, 43.12], [-2.79, -7.46, 43.38], [-6.81, -6.44, 43.05], [-9.03, -5.9, 41.48], [-3.98, -7.16, 41.38], [-7.4, -8.22, 41.43], [-5.3, -8.74, 39.56], [-2.47, -7.51, 39.59], [-6.91, -6.42, 39.54], [-9.01, -5.9, 37.76], [-4.02, -7.14, 37.76], [-7.4, -8.23, 37.76], [-5.3, -8.73, 35.95], [-2.49, -7.5, 35.92], [-6.9, -6.4, 35.95], [-9.0, -5.88, 34.08], [-4.04, -7.09, 34.14], [-7.39, -8.21, 34.05], [-5.14, -8.8, 32.33], [-2.62, -7.45, 32.3], [-6.77, -6.42, 32.42], [-6.24, -12.35, 43.12], [-3.76, -11.06, 43.38], [-7.78, -10.04, 43.05], [-10.01, -9.5, 41.48], [-4.95, -10.76, 41.38], [-8.37, -11.82, 41.43], [-6.27, -12.34, 39.56], [-3.44, -11.11, 39.59], [-7.88, -10.01, 39.54], [-9.98, -9.5, 37.76], [-4.99, -10.74, 37.76], [-8.37, -11.82, 37.76], [-6.27, -12.34, 35.96], [-3.46, -11.1, 35.95], [-7.89, -10.0, 35.94], [-10.05, -9.52, 34.1], [-4.98, -10.76, 34.18], [-8.42, -11.82, 34.13], [-6.29, -12.3, 32.42], [-3.62, -11.25, 32.18], [-7.84, -9.92, 32.38]], "relaxed_positions_A": [[-4.86, -2.7, 7.02], [-6.81, -6.04, 7.75], [-6.81, -1.06, 7.72], [-6.8, -11.66, 8.63], [-4.9, -4.56, 8.21], [-4.95, -7.99, 7.42], [-4.86, -12.82, 8.6], [-6.84, -9.46, 8.71], [-4.86, -4.62, 10.44], [-6.8, -1.45, 10.27], [-6.81, -6.36, 10.89], [-6.81, -9.67, 10.99], [-4.86, -2.43, 11.07], [-4.86, -13.51, 11.08], [-4.86, -8.66, 11.74], [-6.81, -11.81, 11.82], [-4.86, -2.59, 13.34], [-6.81, -5.77, 13.44], [-6.81, -0.89, 14.02], [-6.81, -11.91, 14.11], [-4.86, -4.72, 14.15], [-4.86, -8.08, 14.24], [-4.86, -12.96, 14.82], [-6.81, -9.78, 14.92], [-4.86, -4.6, 16.43], [-6.81, -1.42, 16.53], [-6.81, -6.3, 17.11], [-6.81, -9.66, 17.2], [-4.86, -2.47, 17.24], [-4.86, -13.49, 17.33], [-4.86, -8.61, 17.91], [-6.81, -11.8, 18.01], [-4.86, -2.59, 19.52], [-6.81, -5.77, 19.62], [-6.81, -0.89, 20.2], [-6.81, -11.91, 20.29], [-4.86, -4.72, 20.33], [-4.86, -8.08, 20.42], [-4.86, -12.96, 21.0], [-6.81, -9.78, 21.1], [-4.86, -4.6, 22.61], [-6.81, -1.42, 22.71], [-6.81, -6.3, 23.28], [-6.81, -9.66, 23.38], [-4.86, -2.47, 23.42], [-4.86, -13.49, 23.51], [-4.86, -8.61, 24.09], [-6.81, -11.8, 24.19], [-4.87, -2.72, 25.72], [-6.82, -5.83, 25.86], [-6.94, -1.09, 26.51], [-6.87, -12.24, 26.39], [-4.87, -4.82, 26.6], [-4.84, -8.2, 26.61], [-4.84, -13.25, 26.9], [-6.8, -9.98, 27.01], [-4.97, -4.76, 28.99], [-6.88, -1.59, 29.19], [-6.97, -6.49, 29.71], [-6.79, -9.81, 29.23], [-5.17, -2.84, 30.25], [-4.95, -13.75, 29.57], [-4.88, -8.69, 29.91], [-6.84, -11.97, 30.01], [-0.97, -2.7, 7.02], [-2.92, -6.04, 7.75], [-2.92, -1.06, 7.72], [-10.69, -11.66, 8.63], [-8.79, -4.56, 8.21], [-8.85, -7.99, 7.42], [-8.75, -12.82, 8.6], [-2.95, -9.46, 8.71], [-8.75, -4.62, 10.44], [-2.91, -1.45, 10.27], [-2.92, -6.36, 10.89], [-2.92, -9.67, 10.99], [-0.97, -2.43, 11.07], [-8.75, -13.51, 11.08], [-8.76, -8.66, 11.74], [-10.7, -11.81, 11.82], [-0.97, -2.59, 13.34], [-2.92, -5.77, 13.44], [-2.92, -0.89, 14.02], [-10.7, -11.91, 14.11], [-8.76, -4.72, 14.15], [-8.76, -8.08, 14.24], [-8.76, -12.96, 14.82], [-2.92, -9.78, 14.92], [-8.76, -4.6, 16.43], [-2.92, -1.42, 16.53], [-2.92, -6.3, 17.11], [-2.92, -9.66, 17.2], [-0.97, -2.47, 17.24], [-8.76, -13.49, 17.33], [-8.76, -8.61, 17.91], [-10.7, -11.8, 18.01], [-0.97, -2.59, 19.52], [-2.92, -5.77, 19.62], [-2.92, -0.89, 20.2], [-10.7, -11.91, 20.29], [-8.76, -4.72, 20.33], [-8.76, -8.08, 20.42], [-8.76, -12.96, 21.0], [-2.92, -9.78, 21.1], [-8.76, -4.6, 22.61], [-2.92, -1.42, 22.71], [-2.92, -6.3, 23.28], [-2.92, -9.66, 23.38], [-0.97, -2.47, 23.42], [-8.76, -13.49, 23.51], [-8.76, -8.61, 24.09], [-10.7, -11.8, 24.19], [-1.11, -2.71, 25.71], [-2.92, -5.88, 25.87], [-3.06, -1.23, 26.83], [-10.65, -12.08, 26.43], [-8.76, -4.81, 26.66], [-8.7, -8.16, 26.62], [-8.77, -13.31, 27.03], [-2.84, -9.91, 27.18], [-8.76, -4.66, 28.95], [-3.23, -1.52, 29.72], [-2.92, -6.37, 29.61], [-2.75, -9.61, 29.43], [-7.9, -2.32, 31.28], [-8.93, -13.71, 29.8], [-8.56, -9.07, 30.47], [-10.89, -11.79, 30.09], [-3.34, -1.55, 43.18], [-0.86, -0.26, 43.45], [-8.77, -13.62, 43.12], [-11.0, -13.08, 41.54], [-5.94, -14.34, 41.44], [-5.47, -1.02, 41.49], [-3.37, -1.53, 39.62], [-0.54, -0.3, 39.65], [-8.88, -13.59, 39.61], [-10.97, -13.08, 37.83], [-5.98, -14.32, 37.83], [-5.47, -1.02, 37.83], [-3.36, -1.55, 36.02], [-0.59, -0.31, 36.0], [-8.86, -13.6, 36.02], [-11.0, -13.1, 34.21], [-5.99, -14.36, 34.18], [-5.45, -1.08, 34.15], [-3.3, -1.58, 32.31], [-0.68, -0.2, 32.32], [-8.8, -13.68, 32.63], [-4.32, -5.14, 43.18], [-1.83, -3.85, 43.45], [-5.85, -2.83, 43.12], [-8.08, -2.29, 41.54], [-3.02, -3.55, 41.44], [-6.44, -4.61, 41.49], [-4.34, -5.13, 39.62], [-1.51, -3.9, 39.65], [-5.96, -2.81, 39.61], [-8.05, -2.29, 37.83], [-3.06, -3.53, 37.83], [-6.44, -4.62, 37.83], [-4.32, -5.12, 35.99], [-1.55, -3.89, 36.0], [-5.94, -2.82, 36.01], [-8.08, -2.3, 34.12], [-2.97, -3.54, 34.14], [-6.41, -4.59, 34.1], [-4.24, -5.11, 32.35], [-1.71, -3.95, 32.15], [-5.85, -2.83, 32.47], [-5.29, -8.74, 43.18], [-2.8, -7.45, 43.45], [-6.82, -6.43, 43.12], [-9.05, -5.89, 41.54], [-3.99, -7.14, 41.44], [-7.42, -8.21, 41.49], [-5.32, -8.73, 39.62], [-2.48, -7.5, 39.65], [-6.93, -6.4, 39.61], [-9.03, -5.89, 37.83], [-4.04, -7.13, 37.83], [-7.42, -8.21, 37.83], [-5.31, -8.72, 36.0], [-2.53, -7.47, 35.98], [-6.92, -6.4, 35.99], [-9.03, -5.88, 34.14], [-4.04, -7.1, 34.18], [-7.41, -8.2, 34.1], [-5.16, -8.78, 32.38], [-2.61, -7.44, 32.33], [-6.79, -6.4, 32.49], [-6.26, -12.34, 43.18], [-3.78, -11.05, 43.45], [-7.8, -10.02, 43.12], [-10.03, -9.48, 41.54], [-4.97, -10.74, 41.44], [-8.39, -11.81, 41.49], [-6.29, -12.32, 39.62], [-3.46, -11.09, 39.65], [-7.9, -10.0, 39.61], [-10.0, -9.49, 37.83], [-5.01, -10.73, 37.83], [-8.39, -11.81, 37.83], [-6.28, -12.31, 36.0], [-3.51, -11.08, 36.02], [-7.91, -9.99, 35.99], [-10.07, -9.5, 34.16], [-4.94, -10.74, 34.21], [-8.44, -11.78, 34.14], [-6.27, -12.29, 32.47], [-3.62, -11.19, 32.22], [-7.87, -9.93, 32.43]], "largest_force_eV_per_A": 0.022}, "notes_on_the_results": {"warnings": ["Alone, the slab of BiCuS₂ has states deep in its gap, as a face that isn't fully reconstructed does. Its bare levels, the dipole and the work may therefore be far from a real surface's, and so may the line-up where the crystals hardly bond.", "The joined cell has rearranged, moving an atom of Cu in BiCuS₂ by 1.9 Å, and another search could end elsewhere.", "The crystals have begun to react or mix, and the values include that. These atoms have lost at least half of their shortest bonds to their own crystal, and are bonded to the other: 1 Cu of BiCuS₂ (from S to Si).", "The comparison with measurements had no search of the whole zone, and took every spin–orbit shift from r²SCAN, so it doesn't test how the edges of BiCuS₂ are found here."]}, "run_times": ["structure search with the learned potential PET-MAD and D3 (212 atoms): 581 s on 16 vCPUs (AMD EPYC).", "r²SCAN+rVV10 potentials and edges of a bulk crystal in our DFT code (16 atoms): 9 s on 16 vCPUs (AMD EPYC).", "HSE06 band edges of a bulk crystal in our DFT code (16 atoms): 8 s on 60 vCPUs (AMD EPYC).", "r²SCAN+rVV10 relaxation of a slab in our DFT code, 3 runs (84 to 212 atoms): 85 to 572 s each on 16 vCPUs (AMD EPYC, Intel Xeon).", "r²SCAN+rVV10 single point of a slab in our DFT code, 3 runs (84 to 212 atoms): 37 to 534 s each on 16 vCPUs (AMD EPYC, Intel Xeon).", "HSE06 band edges of BiCuS₂, at listed points and over the zone, in our DFT code (16 atoms): 25 s on 16 vCPUs (AMD EPYC).", "HSE06 band edges of BiCuS₂ over the zone, without and with spin–orbit coupling, each started from r²SCAN, in our DFT code (16 atoms): 782 s on 16 vCPUs (Intel Xeon)."]}